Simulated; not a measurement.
{"formula": "AgPtCl6", "space_group": "C2/c", "property": "band gap", "method": {"name": "HSE06, without phonons or spin–orbit coupling", "program": "dft", "known_error": "We have no test on such magnets, and in our tests on 44 magnetic insulators of 3d metals HSE06 missed the measured gap by 0.7 eV on average."}, "notes": ["Whether the gap is direct is judged in the zone of the magnetic cell, which is twice as large as the crystal's primitive cell and folds its bands.", "HSE06 with spin–orbit coupling isn't set up here for magnets.", "Spin–orbit coupling, which is left out, may change this gap.", "The remaining notes are on the crystal's structure and ground state.", "Without a U, r²SCAN+rVV10 can turn an insulating oxide or halide with moments into a metal.", "r²SCAN+rVV10 can give a metal moments that are too large, or that the real one lacks, and can choose the wrong order."], "caution": "The crystal's structure or ground state is in some doubt; see the notes after the results.", "structure": {"cell": {"a": 6.218, "b": 11.08, "c": 11.133, "beta": 92.28}, "sites": [["Ag", "4e", 0, 0.001, 0.25], ["Pt", "4e", 0, 0.6638, 0.25], ["Cl", "8f", 0.1531, 0.1901, 0.6327], ["Cl", "8f", 0.1565, 0.4863, 0.6323], ["Cl", "8f", 0.197, 0.163, 0.1197]], "relaxed_in": "r²SCAN+rVV10", "starting_structure": "a guess, made by putting other elements into another crystal's structure, and relaxing or resizing it with learned potentials"}, "values": {"band_gap_eV": 0.81, "gap_type": "direct", "least_direct_gap_eV": 0.81, "band_gap_with_spin_orbit_eV": null, "sizes_of_the_largest_moments_within_atomic_spheres_μB": {"Ag": 0.41, "Cl": 0.14}}, "ground_state": {"method": "r²SCAN+rVV10", "program": "dft", "energy_above_hull_meV_per_atom": 0, "band_gap_eV": 0.0, "band_gap_with_spin_orbit_eV": 0.0, "magnetic_order": "antiferromagnetic"}, "notes_on_the_results": {"notes": ["The structure was relaxed as a metal's, since r²SCAN+rVV10 leaves it no gap.", "The remaining notes are on the crystal's structure and ground state.", "The crystal's relaxation began in space group P-31c with 16 atoms in the primitive cell, and didn't keep that symmetry.", "Against the structure on which the magnetic orders were first compared, the lowest one's relaxation strains the crystal by up to 2.8% and shifts atoms by up to 0.11 Å.", "The ground state's Fermi level lies about 0.2 eV below a gap of about 1.4 eV, with 4 holes between them for every 32 atoms."]}, "run_times": {"this_property": ["HSE06 single point with band energies, 3 runs (32 atoms, 12 k-points, spin-polarised): from 55 s (bands at 8 k-points) to 2.0 min (bands at 5 k-points) on 32 vCPUs, summing to 4.8 min.", "PBEsol+U single point, 2 runs (32 atoms, 4 k-points, spin-polarised): 21 to 28 s each on 4 vCPUs (Intel Xeon).", "PBEsol+U search for the lowest filling of the orbitals (32 atoms, 4 k-points, spin-polarised, light settings): 42 s on 4 vCPUs (Intel Xeon).", "Together these used 2.6 vCPU-hours."]}}